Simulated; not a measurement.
{"formula": "Sr2RuRh3Si4", "space_group": "P-4m2", "property": "plasma frequency and Fermi velocity", "method": {"name": "r²SCAN", "program": "The DFT code and BoltzTraP2 26.3.1", "known_error": "In our tests on 28 metals, its plasma frequencies missed the measured ones by 13% in the median and were mostly too high, most of all in the magnets Fe and FeSn, at 1.7 and 2.6 times the measured."}, "notes": ["BoltzTraP2 interpolated the bands from 276 irreducible k-points. The sums over the Fermi surface are at 300 K, without spin–orbit coupling. The plasma frequency is Drude's, unscreened. All electrons are taken to have one mean free path λ, which isn't calculated. Correlations that make electrons heavier are left out."], "structure": {"cell": {"a": 4.145, "c": 10.523}, "sites": [["Sr", "2g", 0, 0.5, 0.2475], ["Ru", "1a", 0, 0, 0], ["Rh", "1b", 0.5, 0.5, 0], ["Rh", "1c", 0.5, 0.5, 0.5], ["Rh", "1d", 0, 0, 0.5], ["Si", "2g", 0, 0.5, 0.613], ["Si", "2g", 0, 0.5, 0.8924]], "relaxed_in": "r²SCAN", "starting_structure": "a guess, made by putting other elements into another crystal's structure, and relaxing or resizing it with learned potentials"}, "values": {"plasma_frequency_eV": 3.76, "rms_fermi_velocity_1e5_m_per_s": 5.77, "resistivity_times_mean_free_path_1e-16_ohm_m2": 21.1, "lowest_plasma_frequency_eV": 3.39, "highest_plasma_frequency_eV": 4.41, "resistivity_times_mean_free_path_along_best_axis_1e-16_ohm_m2": 18.5, "resistivity_times_mean_free_path_along_worst_axis_1e-16_ohm_m2": 22.7}, "ground_state": {"method": "r²SCAN", "program": "dft", "energy_above_hull_meV_per_atom": 0, "magnetic_order": "none"}, "notes_on_the_results": {"notes": ["The plasma frequency is 3.39 eV in the ab plane and 4.41 along c, with a root mean square of 3.76. On their own k-mesh, these sums have 0.29 states per eV and atom at the Fermi level.", "The resistivity times λ is 22.7 × 10⁻¹⁶ Ω m² in the ab plane and 18.5 along c, with a harmonic mean of 21.1."]}, "run_times": {"this_property": ["r²SCAN single point with band energies (10 atoms, 256 k-points, bands at 50 k-points): 25 s on 4 vCPUs (AMD EPYC).", "r²SCAN single point with band energies, 4 runs (10 atoms, 256 k-points): from 13 s (bands at 276 k-points) to 21 s (bands at 320 k-points) on 16 vCPUs, summing to 69 s.", "BoltzTraP2, band interpolation and Boltzmann transport, 3 runs (10 atoms, 8 bands): from 5 s (276 irreducible k-points) to 6 s (126 irreducible k-points) on 4 vCPUs (AMD EPYC), summing to 17 s.", "Together these used 21 vCPU-minutes."]}}